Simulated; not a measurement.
{"series": "Diffusion of Br along the Σ5 (310)[001] symmetric tilt boundary of metals", "what_changes": "the host", "about": "These values are gathered from the members' own records, and the series may have further members that aren't given here. A pair of members is compared in the methods that have both. The methods disagree on it if two put it in opposite orders, each by more than any stated margin, and it's otherwise too close to tell if one is within that margin. Signs are counted likewise. A percentage is null where the mean size is within the margin. Agreement between methods doesn't show that they're right.", "quantities": [{"quantity": "activation energy in the easiest direction, in eV", "methods_and_checks": ["r²SCAN forms and saddles in the DFT code, from a learned potential's search, with the other methods as single points on those structures, scaled to their own lattices. They're at 0 K, with one defect in a small periodic cell. Each activation energy counts from the lowest state in its own cell, so a boundary that binds the mover can have a higher one than the crystal and still carry more. H, B, C, N and O were made to travel only as interstitials. This sort missed its lab check, of activation energies in metals. Differences between guests in one metal were off by 0.41 eV, or 148% of their measured size. Differences between metals' self-diffusion were off by 0.50 eV, or 54% of their measured size. Most guests' measurements are of the triple product, which includes segregation, and were compared with the route's top over the guest in the perfect crystal. The median of three of our higher-energy boundaries stood for a polycrystal. Each was taken in its easiest direction, though a real polycrystal needs the harder ones too."], "members": [{"member": "Cu (fcc)", "r²SCAN": 1.26, "PBEsol": 1.22, "RPBE": 1.14}, {"member": "Mo (bcc)", "r²SCAN": 1.68, "PBEsol": 1.51, "RPBE": 1.55}, {"member": "Rh (fcc)", "r²SCAN": 1.64, "PBEsol": 1.72, "RPBE": 1.49}, {"member": "Ir (fcc)", "r²SCAN": 2.44, "PBEsol": 2.54, "RPBE": 2.28}], "agreement": {"margin": 0.05, "all methods": {"on_each_member's_sign": {"agree": 4, "disagree": 0}, "on_each_pair's_order": {"agree": 5, "disagree": 1}}, "PBEsol against r²SCAN": {"on_each_member's_sign": {"agree": 4, "disagree": 0}, "on_each_pair's_order": {"agree": 5, "disagree": 0, "too_close_to_tell": 1}, "mean_difference": -0.0075, "mean_absolute_difference_as_percent_of_the_mean_size": 5.6, "mean_absolute_difference_in_changes_between_members_as_percent_of_their_mean_size": 26.0}, "RPBE against r²SCAN": {"on_each_member's_sign": {"agree": 4, "disagree": 0}, "on_each_pair's_order": {"agree": 5, "disagree": 0, "too_close_to_tell": 1}, "mean_difference": -0.14, "mean_absolute_difference_as_percent_of_the_mean_size": 8.0, "mean_absolute_difference_in_changes_between_members_as_percent_of_their_mean_size": 3.9}}}, {"quantity": "segregation energy of the lowest state, in eV (negative where it's bound)", "methods_and_checks": ["r²SCAN forms and saddles in the DFT code, from a learned potential's search, with the other methods as single points on those structures, scaled to their own lattices. They're at 0 K, with one defect in a small periodic cell. Each activation energy counts from the lowest state in its own cell, so a boundary that binds the mover can have a higher one than the crystal and still carry more. H, B, C, N and O were made to travel only as interstitials. This sort missed its lab check, of activation energies in metals. Differences between guests in one metal were off by 0.41 eV, or 148% of their measured size. Differences between metals' self-diffusion were off by 0.50 eV, or 54% of their measured size. Most guests' measurements are of the triple product, which includes segregation, and were compared with the route's top over the guest in the perfect crystal. The median of three of our higher-energy boundaries stood for a polycrystal. Each was taken in its easiest direction, though a real polycrystal needs the harder ones too."], "members": [{"member": "Cu (fcc)", "r²SCAN": -1.58, "PBEsol": -1.32, "RPBE": -1.35}, {"member": "Mo (bcc)", "r²SCAN": -1.56, "PBEsol": -1.25, "RPBE": -1.32}, {"member": "Rh (fcc)", "r²SCAN": -1.57, "PBEsol": -1.45, "RPBE": -1.38}, {"member": "Ir (fcc)", "r²SCAN": -2.41, "PBEsol": -2.19, "RPBE": -2.15}], "agreement": {"margin": 0.05, "all methods": {"on_each_member's_sign": {"agree": 4, "disagree": 0}, "on_each_pair's_order": {"agree": 3, "disagree": 0, "too_close_to_tell": 3}}, "PBEsol against r²SCAN": {"on_each_member's_sign": {"agree": 4, "disagree": 0}, "on_each_pair's_order": {"agree": 3, "disagree": 0, "too_close_to_tell": 3}, "mean_difference": 0.228, "mean_absolute_difference_as_percent_of_the_mean_size": 12.8, "mean_absolute_difference_in_changes_between_members_as_percent_of_their_mean_size": 23.8}, "RPBE against r²SCAN": {"on_each_member's_sign": {"agree": 4, "disagree": 0}, "on_each_pair's_order": {"agree": 3, "disagree": 0, "too_close_to_tell": 3}, "mean_difference": 0.23, "mean_absolute_difference_as_percent_of_the_mean_size": 12.9, "mean_absolute_difference_in_changes_between_members_as_percent_of_their_mean_size": 8.6}}}, {"quantity": "activation energy in the easiest direction less the perfect crystal's, in eV", "methods_and_checks": ["r²SCAN forms and saddles in the DFT code, from a learned potential's search, with the other methods as single points on those structures, scaled to their own lattices. They're at 0 K, with one defect in a small periodic cell. Each activation energy counts from the lowest state in its own cell, so a boundary that binds the mover can have a higher one than the crystal and still carry more. H, B, C, N and O were made to travel only as interstitials. This sort missed its lab check, of activation energies in metals. Differences between guests in one metal were off by 0.41 eV, or 148% of their measured size. Differences between metals' self-diffusion were off by 0.50 eV, or 54% of their measured size. Most guests' measurements are of the triple product, which includes segregation, and were compared with the route's top over the guest in the perfect crystal. The median of three of our higher-energy boundaries stood for a polycrystal. Each was taken in its easiest direction, though a real polycrystal needs the harder ones too."], "members": [{"member": "Cu (fcc)", "r²SCAN": -0.18, "PBEsol": -0.38, "RPBE": -0.11}, {"member": "Mo (bcc)", "r²SCAN": -2.29, "PBEsol": -2.48, "RPBE": -2.08}, {"member": "Rh (fcc)", "r²SCAN": -1.24, "PBEsol": -1.6, "RPBE": -1.23}, {"member": "Ir (fcc)", "r²SCAN": -0.65, "PBEsol": -1.06, "RPBE": -0.71}], "agreement": {"margin": 0.05, "all methods": {"on_each_member's_sign": {"agree": 4, "disagree": 0}, "on_each_pair's_order": {"agree": 6, "disagree": 0}}, "PBEsol against r²SCAN": {"on_each_member's_sign": {"agree": 4, "disagree": 0}, "on_each_pair's_order": {"agree": 6, "disagree": 0}, "mean_difference": -0.29, "mean_absolute_difference_as_percent_of_the_mean_size": 26.6, "mean_absolute_difference_in_changes_between_members_as_percent_of_their_mean_size": 11.8}, "RPBE against r²SCAN": {"on_each_member's_sign": {"agree": 4, "disagree": 0}, "on_each_pair's_order": {"agree": 6, "disagree": 0}, "mean_difference": 0.0575, "mean_absolute_difference_as_percent_of_the_mean_size": 8.0, "mean_absolute_difference_in_changes_between_members_as_percent_of_their_mean_size": 12.6}}}, {"quantity": "activation energy of that mover's dilute flux in the easiest direction less the perfect crystal's, in eV (with the segregation energy counted)", "methods_and_checks": ["r²SCAN forms and saddles in the DFT code, from a learned potential's search, with the other methods as single points on those structures, scaled to their own lattices. They're at 0 K, with one defect in a small periodic cell. Each activation energy counts from the lowest state in its own cell, so a boundary that binds the mover can have a higher one than the crystal and still carry more. H, B, C, N and O were made to travel only as interstitials. This sort missed its lab check, of activation energies in metals. Differences between guests in one metal were off by 0.41 eV, or 148% of their measured size. Differences between metals' self-diffusion were off by 0.50 eV, or 54% of their measured size. Most guests' measurements are of the triple product, which includes segregation, and were compared with the route's top over the guest in the perfect crystal. The median of three of our higher-energy boundaries stood for a polycrystal. Each was taken in its easiest direction, though a real polycrystal needs the harder ones too."], "members": [{"member": "Cu (fcc)", "r²SCAN": -1.76, "PBEsol": -1.69, "RPBE": -1.46}, {"member": "Mo (bcc)", "r²SCAN": -3.85, "PBEsol": -3.73, "RPBE": -3.41}, {"member": "Rh (fcc)", "r²SCAN": -2.82, "PBEsol": -3.05, "RPBE": -2.6}, {"member": "Ir (fcc)", "r²SCAN": -3.06, "PBEsol": -3.25, "RPBE": -2.86}], "agreement": {"margin": 0.05, "all methods": {"on_each_member's_sign": {"agree": 4, "disagree": 0}, "on_each_pair's_order": {"agree": 6, "disagree": 0}}, "PBEsol against r²SCAN": {"on_each_member's_sign": {"agree": 4, "disagree": 0}, "on_each_pair's_order": {"agree": 6, "disagree": 0}, "mean_difference": -0.0575, "mean_absolute_difference_as_percent_of_the_mean_size": 5.3, "mean_absolute_difference_in_changes_between_members_as_percent_of_their_mean_size": 20.1}, "RPBE against r²SCAN": {"on_each_member's_sign": {"agree": 4, "disagree": 0}, "on_each_pair's_order": {"agree": 6, "disagree": 0}, "mean_difference": 0.29, "mean_absolute_difference_as_percent_of_the_mean_size": 10.1, "mean_absolute_difference_in_changes_between_members_as_percent_of_their_mean_size": 12.3}}}]}